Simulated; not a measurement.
{"formula": "FeVSe4", "space_group": "Cm", "property": "plasma frequency and Fermi velocity", "method": {"name": "r²SCAN+rVV10", "program": "The DFT code and BoltzTraP2 26.3.1", "known_error": "In our tests on 28 metals, its plasma frequencies missed the measured ones by 13% in the median and were mostly too high, most of all in the magnets Fe and FeSn, at 1.7 and 2.6 times the measured."}, "notes": ["BoltzTraP2 interpolated the bands from 1334 irreducible k-points. The sums over the Fermi surface are at 300 K, without spin–orbit coupling. The plasma frequency is Drude's, unscreened. All electrons are taken to have one mean free path λ, which isn't calculated. Correlations that make electrons heavier are left out.", "These are the figures of the magnetic order that is given, and can change much with that order.", "The remaining notes are on the crystal's structure and ground state.", "Without a U, r²SCAN+rVV10 can turn an insulating sulfide or selenide with moments into a metal, as r²SCAN did GaV₄S₈ in our tests, though most such metals had no gap in HSE06 either.", "r²SCAN+rVV10 can give a metal moments that are too large, or that the real one lacks, and can choose the wrong order."], "caution": "Some of these results are doubtful; see the notes after them.", "values": {"plasma_frequency_eV": 1.37, "rms_fermi_velocity_1e5_m_per_s": 2.27, "resistivity_times_mean_free_path_1e-16_ohm_m2": 66.4, "lowest_plasma_frequency_eV": 1.08, "highest_plasma_frequency_eV": 1.73, "resistivity_times_mean_free_path_along_best_axis_1e-16_ohm_m2": 42.9, "resistivity_times_mean_free_path_along_worst_axis_1e-16_ohm_m2": 108, "spin_polarisation_of_current_percent": 18}, "structure": {"cell": {"a": 12.999, "b": 3.359, "c": 5.803, "beta": 112.02}, "sites": [["Fe", "2a", 0, 0, 0], ["V", "2a", 0.4899, 0, 0.5878], ["Se", "2a", 0.1, 0, 0.4524], ["Se", "2a", 0.3926, 0, 0.1125], ["Se", "2a", 0.6322, 0, 0.987], ["Se", "2a", 0.8555, 0, 0.5949]], "relaxed_in": "r²SCAN+rVV10", "starting_structure": "a guess, made by putting other elements into another crystal's structure, and relaxing or resizing it with learned potentials"}, "ground_state": {"method": "r²SCAN+rVV10", "program": "dft", "energy_above_hull_meV_per_atom": 45, "magnetic_order": "ferrimagnetic", "kind_of_order_is_decided_in_this_method": false}, "notes_on_the_results": {"notes": ["The plasma frequency is 1.73 eV along b, 1.20 at 2° from [10−1] and 1.08 at 21° from the normal to the ab plane, with a root mean square of 1.37.", "The resistivity times λ is 42.9 × 10⁻¹⁶ Ω m² along b, 79.3 at 4° from [10−1] and 108 at 24° from the normal to the ab plane, with a harmonic mean of 66.4.", "The mean plasma frequency is 1.05 eV for the majority spin and 0.88 eV for the minority spin, which add in squares. In these sums the two spins have 0.10 and 0.17 states per eV and atom, with root-mean-square velocities of 2.86 and 1.84 × 10⁵ m/s. With one relaxation time, the current's spin polarisation is 18%, in favour of the majority spin.", "In this method it has few carriers, whose number rests on a slight overlap of the bands, so these figures are only rough.", "The remaining notes are on the crystal's structure and ground state.", "The magnetic order is undecided, since the lowest states are too close to rank with confidence."]}, "run_times": {"this_property": ["r²SCAN+rVV10 single point with band energies, 6 runs (6 atoms, 864 k-points, spin-polarised): from 32 s (bands at 176 k-points) to 50 s (bands at 667 k-points) on 16 vCPUs (AMD EPYC), summing to 4.1 min.", "BoltzTraP2, band interpolation and Boltzmann transport, 3 runs (6 atoms, 9 bands): from 4 s (176 irreducible k-points) to 9 s (1,334 irreducible k-points) on 4 vCPUs (AMD EPYC), summing to 18 s.", "Together these used 67 vCPU-minutes."]}}